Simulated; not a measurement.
{"material": "P-3m1 CaMg₂Sb₂(0001) on I-42m Ag₂ZnSnS₄(001)", "family": "junctions of semiconductors and insulators", "design": {"substrate": "Ag2ZnSnS4", "film": "CaMg2Sb2", "fit": 1}, "method": "One abrupt interface between two stoichiometric slabs in vacuum, at 0 K, with the film strained to the substrate. Indices are on the axes of each space group's standard setting. Each crystal was relaxed beforehand in r²SCAN+rVV10 in VASP. The learned potential PET-MAD ranked its faces and endings, and with D3 chose the arrangement, and but for magnetic metals and some other magnets set the film's thinning and inner displacements and each slab's far face, which DFT holds as they are. r²SCAN+rVV10 in our DFT code (PAW, 480 eV, dipole correction) relaxed up to 6 Å on each side of the interface, and the same atoms of each slab alone, for up to three pairs of endings. The values are those of the pair with the highest work of separation less the cost of its two cuts, which is the potential's less what the bare slabs gain in DFT. Band edges are those of the unstrained bulk crystals in HSE06, plus any spin–orbit shift from r²SCAN in VASP, lined up by the atoms' potentials in each slab's middle, and followed to the interface along any field there.", "check_against_measurements": {"summary": "The valence offsets were compared with published measurements on 103 pairs, whatever face was measured, and the conduction offsets on 40, many of them derived from measured gaps. They were 0.91 and 0.93 eV off (root mean square). Half of the valence offsets were within 0.38 eV, but 19 missed by over 1 eV, and the worst by 3.9 eV. Sorted afterwards, those with a face that is said to be made neutral by a partly filled plane, or with a warning of a field, did no better than predicting no change, and those with a gap of over 6 eV were about 1.2 eV off. The work and the dipole are unchecked. About a fifth of the library was added after this comparison: most of its magnets, ordered alloys and semimetals, every crystal of over 24 atoms, and those with Pr, Nd or a noble gas.", "properties": {"valence offset": {"bar": "missed, with a mean error in a change of 0.92 eV, against a bar of 0.35 and 1.76 for predicting no change", "least_change_taken_as_resolved": "0.95 eV"}, "conduction offset": {"bar": "missed, with a mean error in a change of 0.70 eV, against a bar of 0.35 and 1.42 for predicting no change", "least_change_taken_as_resolved": "0.95 eV"}}}, "warnings": ["Nothing tests how far the two crystals would react in time, or whether this interface could be grown. Other faces, endings or oxygen contents can give very different values."], "caution": "Some of these results are doubtful; see the notes after them.", "substrate": {"formula": "Ag2ZnSnS4", "space_group": "I-42m", "lattice_lengths_A": [5.451, 5.451, 12.152], "face": "(001)", "cells_in_the_ending": 1, "outer_planes_before_relaxing": "Ag, S₂ at 1.6 Å (the cut goes through a plane of Ag₂, and leaves it partly filled, with Ag)", "on_the_relaxed_bare_face": "each element's outermost atom lies at a depth of 0.0 Å for Ag, 0.4 Å for S, 1.8 Å for Zn and 1.9 Å for Sn", "hse06_gap_eV": 1.32, "r2scan_rvv10_gap_without_spin_orbit_coupling_eV": 0.64, "spin_orbit_coupling_included": true, "bare_ionisation_energy_eV": 5.62, "bare_electron_affinity_eV": 4.3}, "film": {"formula": "CaMg2Sb2", "space_group": "P-3m1", "lattice_lengths_A": [4.652, 4.652, 7.538], "face": "(0001)", "cells_in_the_ending": 1, "outer_planes_before_relaxing": "Mg, Sb at 0.9 Å, Ca at 2.8 Å", "on_the_relaxed_bare_face": "each element's outermost atom lies at a depth of 0.0 Å for Mg, 0.7 Å for Sb and 2.7 Å for Ca", "note": "The lattice lengths are the unstrained crystal's, and the bare levels the strained film's.", "hse06_gap_eV": 1.17, "r2scan_rvv10_gap_without_spin_orbit_coupling_eV": 1.15, "spin_orbit_coupling_included": true, "bare_ionisation_energy_eV": 3.52, "bare_electron_affinity_eV": 2.34}, "fit": "5 cells of CaMg₂Sb₂(0001) on 3 of Ag₂ZnSnS₄(001), with [1-100] along [110], in 89.1 Å² and 171 atoms; the film is strained by −0.6% and −4.3% in the plane and +1.6% along its normal", "values": {"valence_offset_eV": 1.41, "conduction_offset_eV": 1.26, "work_of_separation_J_per_m2": 0.97, "shortest_distance_across_A": 2.48, "interface_dipole_eV": -0.69, "alignment": "a broken gap (type III), with the lower conduction edge in Ag₂ZnSnS₄ and the higher valence edge in CaMg₂Sb₂"}, "standard_errors": {"valence_offset_eV": 0.2, "conduction_offset_eV": 0.2, "interface_dipole_eV": 0.2}, "definitions": {"valence_offset_eV": "The film's valence edge less the substrate's.", "conduction_offset_eV": "The film's conduction edge less the substrate's.", "work_of_separation_J_per_m2": "The energy to part the interface into two relaxed slabs, with the film still strained.", "shortest_distance_across_A": "The shortest distance between an atom of the substrate and one of the film.", "interface_dipole_eV": "How far joining raises the film's levels against the substrate's, from where a common vacuum level puts them.", "standard_errors": "Rough allowances for tied endings, a field in a slab, charge in r²SCAN's bands or a semimetal's gap on the k-mesh. They aren't statistical, and leave out the method's own error."}, "search": ["the learned potential PET-MAD, with D3's dispersion, relaxed 32 placings, and has a work of separation of 1.05 J/m² for this one", "Ag₂ZnSnS₄ ends, before relaxing and in one cell of its face, in Ag, S₂ at 1.6 Å (the cut goes through a plane of Ag₂, and leaves it partly filled, with Ag)", "CaMg₂Sb₂ ends, before relaxing and in one cell of its face, in Mg, Sb at 0.9 Å, Ca at 2.8 Å"], "other_endings": [], "bonding": "shortest distance across 2.48 Å (Mg–S, the film's atom first); contacts within 1.17 times their covalent radii and 0.7 Å of both atoms' shortest: Mg–S 3.4 per nm² at 2.48–2.72 Å, Sb–Ag 5.6 per nm² at 2.68–2.90 Å, Mg–Ag 9.0 per nm² at 2.79–3.28 Å, Ca–Ag 1.1 per nm² at 3.29 Å", "structure": {"cell_A": [[5.451, 5.451, 0.0], [-10.901, 5.451, 0.0], [0.0, 0.0, 60.48]], "symbols": "Ag S S Zn Sn S S Ag Ag S S Zn Sn S S Ag Ag S S Zn Sn S S Ag Ag S S Zn Sn S S Ag Ag S S Zn Sn S S Ag Ag S S Zn Sn S S Ag Ag S S Zn Sn S S Ag Ag S S Zn Sn S S Ag Ag S S Zn Sn S S Ag Ag S S Zn Sn S S Ag Ag S S Zn Sn S S Ag Ag S S Zn Sn S S Ag Mg Sb Ca Sb Mg Mg Sb Ca Sb Mg Mg Sb Ca Sb Mg Mg Sb Ca Sb Mg Mg Sb Ca Sb Mg Mg Sb Ca Sb Mg Mg Sb Ca Sb Mg Mg Sb Ca Sb Mg Mg Sb Ca Sb Mg Mg Sb Ca Sb Mg Mg Sb Ca Sb Mg Mg Sb Ca Sb Mg Mg Sb Ca Sb Mg Mg Sb Ca Sb Mg Mg Sb Ca Sb Mg", "substrate_atoms": 96, "positions_from_the_learned_potential_A": [[-2.73, 5.46, 7.75], [-4.32, 7.08, 8.16], [-6.59, 3.84, 8.16], [-2.73, 8.18, 9.55], [-5.45, 5.45, 9.61], [-1.43, 6.85, 11.0], [-4.03, 9.52, 11.0], [-5.45, 8.18, 12.64], [-2.73, 5.45, 12.64], [-6.78, 4.12, 14.28], [-4.12, 6.78, 14.28], [-5.45, 5.45, 15.68], [-2.73, 8.18, 15.68], [-4.12, 9.57, 17.08], [-1.33, 6.78, 17.08], [-2.73, 5.45, 18.71], [-5.45, 8.18, 18.71], [-4.05, 6.85, 20.35], [-6.85, 4.05, 20.35], [-2.73, 8.18, 21.75], [-5.45, 5.45, 21.75], [-1.4, 6.85, 23.15], [-4.05, 9.5, 23.15], [-5.45, 8.18, 24.79], [-2.73, 5.45, 24.79], [-6.73, 4.12, 26.43], [-4.17, 6.75, 26.43], [-5.36, 5.36, 27.87], [-2.8, 8.24, 27.75], [-3.97, 9.79, 29.2], [-1.61, 6.7, 29.24], [-5.88, 3.12, 30.34], [-8.19, 5.46, 7.75], [1.13, 1.62, 8.16], [-6.59, 9.29, 8.16], [2.72, 2.73, 9.55], [-0.0, 0.0, 9.61], [-6.88, 6.85, 11.0], [1.42, 4.07, 11.0], [0.0, 2.73, 12.64], [-8.18, 5.45, 12.64], [-6.78, 9.57, 14.28], [1.33, 1.33, 14.28], [0.0, 0.0, 15.68], [2.73, 2.73, 15.68], [1.33, 4.12, 17.08], [-6.78, 6.78, 17.08], [-8.18, 5.45, 18.71], [0.0, 2.73, 18.71], [1.4, 1.4, 20.35], [4.05, 4.05, 20.35], [2.73, 2.73, 21.75], [0.0, 0.0, 21.75], [-6.85, 6.85, 23.15], [1.4, 4.05, 23.15], [0.0, 2.73, 24.79], [-8.18, 5.45, 24.79], [-6.79, 9.54, 26.48], [1.34, 1.34, 26.43], [-0.01, 0.03, 27.81], [2.69, 2.72, 27.88], [1.29, 4.12, 29.25], [-6.83, 6.59, 29.24], [-5.18, 8.03, 30.4], [2.72, 5.46, 7.75], [1.13, 7.08, 8.16], [-1.14, 3.84, 8.16], [-2.73, 2.73, 9.55], [-0.0, 5.45, 9.61], [-1.43, 1.4, 11.0], [-4.03, 4.07, 11.0], [-5.45, 2.73, 12.64], [2.73, 5.45, 12.64], [-1.33, 4.12, 14.28], [1.33, 6.78, 14.28], [0.0, 5.45, 15.68], [-2.73, 2.73, 15.68], [-4.12, 4.12, 17.08], [-1.33, 1.33, 17.08], [2.73, 5.45, 18.71], [-5.45, 2.73, 18.71], [1.4, 6.85, 20.35], [-1.4, 4.05, 20.35], [-2.73, 2.73, 21.75], [0.0, 5.45, 21.75], [-1.4, 1.4, 23.15], [-4.05, 4.05, 23.15], [-5.45, 2.73, 24.79], [2.73, 5.45, 24.79], [-1.34, 4.12, 26.44], [1.27, 6.75, 26.48], [-0.06, 5.43, 27.88], [-2.67, 2.64, 27.81], [-3.88, 4.15, 29.3], [-1.37, 1.24, 29.24], [-0.84, 2.09, 31.58], [-1.5, 4.69, 52.73], [1.02, 3.94, 52.04], [-0.79, 2.12, 50.07], [-1.52, 4.66, 48.21], [1.0, 3.91, 47.24], [-1.51, 4.68, 45.29], [1.02, 3.93, 44.31], [-0.8, 2.11, 42.43], [-1.52, 4.66, 40.55], [1.0, 3.91, 39.58], [-1.51, 4.68, 37.63], [1.01, 3.93, 36.69], [-0.79, 2.14, 34.83], [-1.43, 4.61, 32.84], [1.2, 4.02, 31.71], [-4.77, 7.96, 52.73], [-2.25, 7.21, 52.04], [-4.06, 5.39, 50.07], [-4.79, 7.93, 48.21], [-2.27, 7.18, 47.24], [-4.78, 7.95, 45.29], [-2.25, 7.2, 44.31], [-4.07, 5.38, 42.43], [-4.79, 7.93, 40.55], [-2.27, 7.18, 39.58], [-4.78, 7.95, 37.63], [-2.26, 7.2, 36.66], [-4.0, 5.29, 34.78], [-4.8, 7.78, 33.04], [-2.3, 7.03, 31.79], [-5.86, 3.6, 52.73], [-3.34, 2.85, 52.04], [0.3, 6.48, 50.07], [-5.88, 3.57, 48.21], [-3.36, 2.82, 47.24], [-5.87, 3.59, 45.29], [-3.34, 2.84, 44.31], [0.29, 6.47, 42.43], [-5.88, 3.57, 40.55], [-3.36, 2.82, 39.58], [-5.87, 3.59, 37.63], [-3.35, 2.83, 36.68], [0.28, 6.46, 34.76], [-6.02, 3.59, 32.98], [-3.49, 3.01, 31.86], [2.86, 5.78, 52.73], [-5.52, 10.48, 52.04], [-7.33, 8.66, 50.07], [2.84, 5.75, 48.21], [-5.54, 10.45, 47.24], [2.85, 5.77, 45.29], [-5.52, 10.47, 44.31], [-7.34, 8.65, 42.43], [2.84, 5.75, 40.55], [-5.54, 10.45, 39.58], [2.85, 5.77, 37.63], [-5.54, 10.47, 36.68], [-7.39, 8.66, 34.78], [2.81, 5.81, 32.99], [-5.52, 10.33, 32.14], [-9.13, 6.87, 52.73], [-6.61, 6.12, 52.04], [-8.42, 4.3, 50.07], [-9.15, 6.84, 48.21], [-6.63, 6.09, 47.24], [-9.14, 6.86, 45.29], [-6.61, 6.11, 44.31], [-8.43, 4.29, 42.43], [-9.15, 6.84, 40.55], [-6.63, 6.09, 39.58], [-9.14, 6.86, 37.63], [-6.61, 6.11, 36.66], [-8.48, 4.35, 34.8], [-9.21, 6.88, 32.87], [-6.79, 6.07, 31.79]], "relaxed_positions_A": [[-2.73, 5.46, 7.75], [-4.32, 7.08, 8.16], [-6.59, 3.84, 8.16], [-2.73, 8.18, 9.55], [-5.45, 5.45, 9.61], [-1.43, 6.85, 11.0], [-4.03, 9.52, 11.0], [-5.45, 8.18, 12.64], [-2.73, 5.45, 12.64], [-6.78, 4.12, 14.28], [-4.12, 6.78, 14.28], [-5.45, 5.45, 15.68], [-2.73, 8.18, 15.68], [-4.12, 9.57, 17.08], [-1.33, 6.78, 17.08], [-2.73, 5.45, 18.71], [-5.45, 8.18, 18.71], [-4.05, 6.85, 20.35], [-6.85, 4.05, 20.35], [-2.73, 8.18, 21.75], [-5.45, 5.45, 21.75], [-1.4, 6.85, 23.15], [-4.05, 9.5, 23.15], [-5.45, 8.18, 24.79], [-2.73, 5.45, 24.79], [-6.72, 4.13, 26.41], [-4.15, 6.77, 26.41], [-5.36, 5.38, 27.86], [-2.77, 8.23, 27.74], [-3.92, 9.8, 29.17], [-1.59, 6.71, 29.23], [-5.86, 3.13, 30.34], [-8.19, 5.46, 7.75], [1.13, 1.62, 8.16], [-6.59, 9.29, 8.16], [2.72, 2.73, 9.55], [-0.0, 0.0, 9.61], [-6.88, 6.85, 11.0], [1.42, 4.07, 11.0], [0.0, 2.73, 12.64], [-8.18, 5.45, 12.64], [-6.78, 9.57, 14.28], [1.33, 1.33, 14.28], [0.0, 0.0, 15.68], [2.73, 2.73, 15.68], [1.33, 4.12, 17.08], [-6.78, 6.78, 17.08], [-8.18, 5.45, 18.71], [0.0, 2.73, 18.71], [1.4, 1.4, 20.35], [4.05, 4.05, 20.35], [2.73, 2.73, 21.75], [0.0, 0.0, 21.75], [-6.85, 6.85, 23.15], [1.4, 4.05, 23.15], [0.0, 2.73, 24.79], [-8.18, 5.45, 24.79], [-6.78, 9.55, 26.47], [1.35, 1.35, 26.41], [-0.0, 0.04, 27.82], [2.71, 2.72, 27.88], [1.27, 4.08, 29.24], [-6.8, 6.64, 29.23], [-5.12, 8.04, 30.41], [2.72, 5.46, 7.75], [1.13, 7.08, 8.16], [-1.14, 3.84, 8.16], [-2.73, 2.73, 9.55], [-0.0, 5.45, 9.61], [-1.43, 1.4, 11.0], [-4.03, 4.07, 11.0], [-5.45, 2.73, 12.64], [2.73, 5.45, 12.64], [-1.33, 4.12, 14.28], [1.33, 6.78, 14.28], [0.0, 5.45, 15.68], [-2.73, 2.73, 15.68], [-4.12, 4.12, 17.08], [-1.33, 1.33, 17.08], [2.73, 5.45, 18.71], [-5.45, 2.73, 18.71], [1.4, 6.85, 20.35], [-1.4, 4.05, 20.35], [-2.73, 2.73, 21.75], [0.0, 5.45, 21.75], [-1.4, 1.4, 23.15], [-4.05, 4.05, 23.15], [-5.45, 2.73, 24.79], [2.73, 5.45, 24.79], [-1.33, 4.13, 26.42], [1.28, 6.76, 26.46], [-0.04, 5.43, 27.88], [-2.66, 2.65, 27.81], [-3.89, 4.17, 29.27], [-1.39, 1.23, 29.23], [-0.82, 2.11, 31.58], [-1.51, 4.7, 52.78], [1.01, 3.94, 52.1], [-0.8, 2.13, 50.12], [-1.54, 4.67, 48.26], [0.99, 3.92, 47.29], [-1.52, 4.69, 45.34], [1.0, 3.94, 44.37], [-0.81, 2.12, 42.48], [-1.54, 4.67, 40.6], [0.99, 3.92, 39.63], [-1.52, 4.69, 37.68], [1.0, 3.94, 36.73], [-0.8, 2.15, 34.87], [-1.44, 4.62, 32.84], [1.19, 4.03, 31.72], [-4.78, 7.97, 52.78], [-2.26, 7.21, 52.1], [-4.07, 5.4, 50.12], [-4.81, 7.94, 48.26], [-2.28, 7.19, 47.29], [-4.79, 7.96, 45.34], [-2.27, 7.21, 44.37], [-4.08, 5.39, 42.48], [-4.81, 7.94, 40.6], [-2.28, 7.19, 39.63], [-4.79, 7.96, 37.68], [-2.27, 7.21, 36.69], [-4.03, 5.3, 34.83], [-4.83, 7.78, 33.06], [-2.32, 7.05, 31.82], [-5.87, 3.61, 52.78], [-3.35, 2.85, 52.1], [0.29, 6.49, 50.12], [-5.9, 3.58, 48.26], [-3.37, 2.83, 47.29], [-5.88, 3.6, 45.34], [-3.36, 2.85, 44.37], [0.28, 6.48, 42.48], [-5.9, 3.58, 40.6], [-3.37, 2.83, 39.63], [-5.88, 3.6, 37.68], [-3.37, 2.83, 36.72], [0.26, 6.45, 34.81], [-6.04, 3.59, 32.99], [-3.48, 2.97, 31.95], [2.85, 5.79, 52.78], [-5.53, 10.49, 52.1], [-7.34, 8.67, 50.12], [2.82, 5.76, 48.26], [-5.55, 10.46, 47.29], [2.84, 5.78, 45.34], [-5.54, 10.48, 44.37], [-7.35, 8.66, 42.48], [2.82, 5.76, 40.6], [-5.55, 10.46, 39.63], [2.84, 5.78, 37.68], [-5.55, 10.47, 36.71], [-7.43, 8.66, 34.84], [2.81, 5.82, 33.0], [-5.54, 10.34, 32.21], [-9.14, 6.88, 52.78], [-6.62, 6.12, 52.1], [-8.43, 4.31, 50.12], [-9.17, 6.85, 48.26], [-6.64, 6.1, 47.29], [-9.15, 6.87, 45.34], [-6.63, 6.12, 44.37], [-8.44, 4.3, 42.48], [-9.17, 6.85, 40.6], [-6.64, 6.1, 39.63], [-9.15, 6.87, 37.68], [-6.63, 6.11, 36.7], [-8.5, 4.34, 34.84], [-9.22, 6.9, 32.87], [-6.81, 6.08, 31.81]], "largest_force_eV_per_A": 0.021}, "notes_on_the_results": {"known_limit": "Our DFT code often warns that a k-mesh, which is shifted off Γ, lacks the crystal's symmetry. For 107 bulk crystals with that warning, the HSE06 gaps were within 0.1 eV of VASP's. Its effect on the slabs is untested. ", "warnings": ["Ag₂ZnSnS₄'s bare levels, and so the dipole, are those of its partly filled plane, and may be far from a real surface's. So may the line-up, where the crystals hardly bond.", "In r²SCAN's narrower gaps the two crystals' bands overlap, so charge that passes between them may make the offsets too small.", "The joined cell has rearranged, moving an atom of Ag in Ag₂ZnSnS₄ by 1.3 Å, and another search could end elsewhere.", "The crystals have begun to react or mix, and the values include that. These atoms have lost at least half of their shortest bonds to their own crystal, and are bonded to the other: 1 Ag of Ag₂ZnSnS₄ (from S to Mg)."]}, "run_times": ["structure search with the learned potential PET-MAD and D3 (171 atoms): 264 s on 16 vCPUs (AMD EPYC).", "r²SCAN+rVV10 potentials and edges of a bulk crystal in our DFT code, 2 runs (5 to 8 atoms): 5 to 6 s each on 16 vCPUs (AMD EPYC, Intel Xeon).", "HSE06 band edges of a bulk crystal in our DFT code, 2 runs (5 to 8 atoms): 7 to 12 s each on 16 vCPUs (AMD EPYC).", "r²SCAN+rVV10 relaxation of a slab in our DFT code, 3 runs (75 to 171 atoms): 31 to 433 s each on 16 vCPUs (AMD EPYC, Intel Xeon).", "r²SCAN+rVV10 single point of a slab in our DFT code, 3 runs (75 to 171 atoms): 55 to 291 s each on 16 vCPUs (AMD EPYC)."]}